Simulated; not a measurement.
{"material": "amorphous La₅₁Al₂₆Si₁₄Ta₉ oxide", "family": "silicate, aluminate and oxynitride glasses", "design": {"Al": 26, "Mg": 0, "Sr": 0, "La": 51, "Y": 0, "Sc": 0, "Ta": 9, "Ti": 0, "nitrogen": 0}, "nominal_atomic_percent": {"La": 19.17, "Al": 9.77, "Si": 5.26, "Ta": 3.38, "O": 62.41}, "method": "One small cell of this glass, which a learned potential quenched from the melt. r²SCAN in the DFT code relaxed the atoms without spin, in a cell whose volume the potential had set, and HSE06 was run on the result. A gap lies between a cell's highest filled and lowest empty levels at Γ, so tail and defect states count. The formation energy is from the elements' crystals and O₂ and N₂ molecules, with no correction. The quench is many orders of magnitude faster than any real melt's, and the glass has no hydrogen or pores, so a deposited film may be denser or lighter. This composition may crystallise or unmix when it is really melted.", "check_against_measurements": "None of these values has been checked against measurements.", "atoms_in_the_cell": {"Al": 8, "La": 15, "O": 50, "Si": 4, "Ta": 3}, "shows_crystalline_order": false, "formation_energy_ev_per_atom": -3.412, "r2scan_gap_ev": 4.315, "hse06_gap_ev": 5.394, "relaxation": {"converged": true, "steps": 7, "energy_change_ev": -0.127, "largest_force_left_ev_per_angstrom": 0.039}, "structure_from_the_learned_potential": {"cubic_cell_side_angstrom": 10.517, "positions_angstrom": {"Al": [[8.159, 0.994, 2.836], [6.037, 6.633, 4.938], [1.835, 5.733, 1.701], [7.565, 9.247, 2.083], [2.218, 0.935, 7.976], [2.673, 2.987, 3.305], [1.537, 5.112, 5.225], [9.569, 5.208, 6.89]], "La": [[10.32, 3.363, 1.906], [9.758, 10.422, 9.966], [7.246, 10.008, 6.101], [7.114, 3.531, 10.165], [9.68, 7.618, 4.078], [3.529, 3.529, 10.221], [6.472, 7.139, 8.295], [9.66, 6.644, 0.193], [5.817, 6.739, 1.403], [4.642, 0.301, 2.969], [2.518, 7.94, 9.838], [4.413, 2.467, 6.2], [3.613, 9.18, 6.286], [5.022, 10.334, 9.803], [0.283, 1.027, 5.135]], "O": [[7.346, 7.639, 5.461], [8.264, 7.668, 1.947], [9.519, 4.336, 10.228], [0.324, 9.701, 3.597], [6.407, 2.168, 7.374], [2.93, 4.749, 6.308], [0.445, 0.897, 1.177], [2.341, 4.064, 1.967], [3.134, 7.128, 7.526], [5.555, 9.243, 7.588], [9.881, 8.889, 6.227], [1.451, 3.516, 4.45], [5.329, 1.954, 10.487], [6.702, 3.297, 5.06], [5.871, 9.202, 1.715], [1.621, 5.937, 10.494], [5.275, 6.001, 6.402], [8.276, 9.028, 8.344], [0.157, 5.843, 2.26], [5.35, 4.327, 1.456], [4.941, 7.836, 9.989], [1.241, 2.937, 10.23], [8.597, 1.584, 6.049], [0.514, 1.28, 8.214], [0.218, 8.351, 8.823], [8.842, 2.018, 9.474], [6.56, 1.696, 2.887], [4.371, 2.986, 3.725], [2.851, 9.084, 3.549], [3.213, 6.84, 2.047], [2.106, 6.612, 4.381], [6.406, 5.534, 3.635], [0.714, 8.717, 0.971], [2.4, 0.745, 6.22], [8.232, 4.101, 7.091], [4.673, 7.528, 4.236], [7.243, 6.004, 10.181], [8.234, 0.129, 1.246], [0.335, 4.252, 7.618], [9.516, 1.874, 3.406], [3.143, 10.083, 1.019], [4.433, 5.021, 8.592], [5.075, 0.252, 5.256], [9.098, 6.659, 7.765], [10.383, 5.705, 5.439], [2.306, 1.265, 3.106], [7.882, 9.944, 3.7], [7.869, 3.701, 1.977], [2.921, 9.957, 8.56], [3.382, 2.167, 8.314]], "Si": [[9.58, 8.241, 7.682], [3.862, 5.708, 7.232], [7.548, 2.794, 6.379], [3.192, 7.496, 3.552]], "Ta": [[1.475, 10.131, 2.067], [6.26, 3.658, 3.063], [10.41, 3.066, 9.004]]}}, "structure_relaxed_by_dft": {"cubic_cell_side_angstrom": 10.517, "positions_angstrom": {"Al": [[8.168, 1.006, 2.857], [6.029, 6.626, 4.929], [1.833, 5.737, 1.7], [7.56, 9.261, 2.124], [2.21, 0.92, 7.969], [2.682, 2.996, 3.306], [1.548, 5.112, 5.23], [9.579, 5.185, 6.901]], "La": [[10.352, 3.344, 1.873], [9.756, 10.382, 9.992], [7.23, 10.046, 6.119], [7.117, 3.523, 10.155], [9.661, 7.656, 4.099], [3.525, 3.531, 10.224], [6.439, 7.133, 8.288], [9.645, 6.611, 0.186], [5.822, 6.783, 1.387], [4.643, 0.333, 2.946], [2.527, 7.937, 9.849], [4.416, 2.466, 6.204], [3.6, 9.181, 6.28], [4.969, 10.374, 9.778], [0.287, 1.051, 5.132]], "O": [[7.345, 7.635, 5.444], [8.26, 7.685, 1.964], [9.51, 4.322, 10.202], [0.306, 9.726, 3.604], [6.417, 2.159, 7.372], [2.926, 4.74, 6.326], [0.456, 0.904, 1.167], [2.343, 4.063, 1.958], [3.179, 7.123, 7.552], [5.543, 9.27, 7.58], [9.885, 8.87, 6.256], [1.463, 3.519, 4.455], [5.306, 1.958, 10.513], [6.717, 3.289, 5.053], [5.882, 9.235, 1.705], [1.632, 5.926, 10.496], [5.275, 5.989, 6.391], [8.259, 9.004, 8.346], [0.158, 5.852, 2.262], [5.375, 4.319, 1.427], [4.955, 7.83, 9.986], [1.231, 2.944, 10.229], [8.629, 1.619, 6.076], [0.511, 1.252, 8.239], [0.187, 8.328, 8.859], [8.828, 1.988, 9.48], [6.575, 1.724, 2.867], [4.386, 2.987, 3.706], [2.827, 9.076, 3.537], [3.204, 6.855, 2.034], [2.133, 6.597, 4.377], [6.402, 5.536, 3.619], [0.69, 8.742, 0.978], [2.406, 0.789, 6.214], [8.209, 4.113, 7.105], [4.679, 7.534, 4.213], [7.249, 6.024, 10.194], [8.258, 0.124, 1.279], [0.335, 4.199, 7.613], [9.528, 1.906, 3.389], [3.128, 10.07, 0.99], [4.457, 4.983, 8.575], [5.073, 0.255, 5.249], [9.099, 6.635, 7.771], [10.39, 5.693, 5.448], [2.291, 1.286, 3.081], [7.887, 9.966, 3.734], [7.893, 3.732, 1.979], [2.869, 9.912, 8.515], [3.418, 2.092, 8.375]], "Si": [[9.568, 8.214, 7.703], [3.87, 5.7, 7.233], [7.55, 2.806, 6.379], [3.196, 7.501, 3.543]], "Ta": [[1.459, 10.131, 2.053], [6.277, 3.681, 3.029], [10.402, 3.027, 9.003]]}}, "run_times": ["a learned potential's quench at 7 K/ps in LAMMPS, 4 melts to a run, 4 runs (401 to 402 atoms): 2,894 to 4,217 s each on 4 vCPUs (AMD EPYC).", "a learned potential's quench of 6 small cells in LAMMPS (80 atoms): 215 s on 4 vCPUs (AMD EPYC).", "r²SCAN relaxation, 6 runs (80 to 82 atoms): 31 to 70 s each on 16 vCPUs (AMD EPYC, Intel Xeon).", "r²SCAN single point, 6 runs (80 to 82 atoms): 9 to 15 s each on 16 vCPUs (AMD EPYC, Intel Xeon).", "HSE06 single point, 6 runs (80 to 82 atoms): 17 to 50 s each on 16 vCPUs (AMD EPYC, Intel Xeon)."]}